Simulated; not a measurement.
{"formula": "Ca7Pd4Sn13", "space_group": "P4/m", "property": "Bader charges", "method": {"name": "r²SCAN, with Bader's analysis of the density", "program": "our DFT code", "known_error": "In our tests on over 100 crystals, our DFT code's and VASP's mean charges of an element differed by 0.01 e in the median, and by about 0.3 e at most, in perchlorates, where our DFT code's match a calculation with all the electrons."}, "notes": ["Sites are numbered by element in the order of the structure's list, and are given only where an element's atoms differ by 0.05 e or more.", "A Bader charge is not an oxidation state: in a salt it's usually smaller, and in an alloy it also counts how the atoms share the space.", "Our own script averages the atoms' charges, and gives any maximum of the density on a bond between two like atoms of a non-metal or metalloid to those atoms.", "Electrons between the atoms, as in an electride, count as an atom's unless the density has a maximum there.", "The values leave out spin–orbit coupling."], "structure": {"cell": {"a": 11.438, "c": 4.669}, "sites": [["Ca", "1a", 0, 0, 0], ["Ca", "2f", 0, 0.5, 0.5], ["Ca", "4k", 0.3335, 0.3326, 0.5], ["Pd", "4j", 0.1185, 0.7172, 0], ["Sn", "1c", 0.5, 0.5, 0], ["Sn", "4j", 0.115, 0.2855, 0], ["Sn", "4j", 0.2217, 0.5086, 0], ["Sn", "4k", 0.0732, 0.8157, 0.5]], "relaxed_in": "r²SCAN", "starting_structure": "a guess, made by putting other elements into another crystal's structure, and relaxing or resizing it with learned potentials"}, "values": {"mean_charges_e": {"Ca": 1.38, "Pd": -0.99, "Sn": -0.44}, "charges_of_unlike_sites_e": {"Ca1": 1.35, "Ca2": 1.43, "Ca3": 1.37, "Sn1": -0.8, "Sn2": -0.19, "Sn3": -0.95, "Sn4": -0.09}, "mean_basin_volumes_Å3": {"Ca": 15.3, "Pd": 24.1, "Sn": 31.4}}, "ground_state": {"method": "r²SCAN", "program": "our DFT code", "energy_above_hull_meV_per_atom": 20, "magnetic_order": "none"}, "run_times": {"this_property": ["Our DFT code, r²SCAN single point with Bader charges (24 atoms, 144 k-points): 48 s on 16 vCPUs (Intel Xeon)."]}}